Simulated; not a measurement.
{"material": "Pm-3m FeCo(110) on I23 Bi₁₂GeO₂₀(110)", "family": "metals on semiconductors and insulators", "design": {"substrate": "Bi12GeO20", "film": "FeCo", "fit": 1}, "method": "One abrupt interface between two stoichiometric slabs in vacuum, at 0 K, with the film strained to the substrate. Indices are on the axes of each space group's standard setting. Each crystal was relaxed beforehand in r²SCAN+rVV10 in VASP. The learned potential PET-MAD ranked its faces and endings, and with D3 chose the arrangement, and but for magnetic metals and some other magnets set the film's thinning and inner displacements and each slab's far face, which DFT holds as they are. r²SCAN+rVV10 in our DFT code (PAW, 480 eV, dipole correction) relaxed up to 6 Å on each side of the interface, and the same atoms of each slab alone, for up to three pairs of endings. The values are those of the pair with the highest work of separation less the cost of its two cuts, which is the potential's less what the bare slabs gain in DFT. Band edges are those of the unstrained bulk crystals in HSE06, plus any spin–orbit shift, lined up by the atoms' potentials in each slab's middle, and followed to the interface along any field there. The spin–orbit shifts of Bi₁₂GeO₂₀ are HSE06's own, on that build. They're how far the whole zone's edges move, against the mean potential, when the coupling is turned on.", "check_against_measurements": {"summary": "The barriers were compared with published measurements on 249 pairs, whatever face was measured and with a pair's two barriers related by its measured gap, and were 0.45 eV off for electrons and 0.53 for holes (root mean square), with the largest misses on wide gaps. Their differences between two substrates under one metal beat predicting none, though for electrons only narrowly without the gaps of over 5 eV, but those between two metals on one substrate didn't: they were 0.44 eV off against 0.38, though 70% of those measured at 0.2 eV or more had the right sign. The works were compared with those of 62 pairs, mostly from liquid drops on ceramics or glass and then raised by 28% (the median by which the solid metals' calculated surface energies exceed their liquids' measured surface tensions), and were 0.76 J/m² too high on average, most of all on nitrides, SiC and diamond, and their differences were worse than predicting none (1.04 against 0.54 J/m²). The dipole is unchecked. Where two metals' barriers were calculated to differ by 0.65 eV or more, the measured difference was typically a third of that, so a ranking of metals is the calculation's, and may not hold in real contacts. The 25 electron barriers that were calculated at 0.6 eV or less, with 1.5 eV or more for holes, were 0.5 eV too low on average. About a fifth of the library was added after this comparison: most of its magnets, ordered alloys and semimetals, every crystal of over 24 atoms, and those with Pr, Nd or a noble gas. Eleven electron barriers with those metals, seven of them Cr's, were then 0.77 eV off, or 0.43 without Cr on BN, which was 2.2 eV too low. Three more were stopped unfinished.", "properties": {"electron barrier": {"bar": "missed, with an error in a change of substrate of 0.63 eV, against a bar of 0.40 and 1.31 for predicting no change", "least_change_taken_as_resolved": "0.65 eV"}, "hole barrier": {"bar": "missed, with an error in a change of substrate of 0.80 eV, against a bar of 0.40 and 1.71 for predicting no change", "least_change_taken_as_resolved": "0.8 eV"}}, "failed": {"a barrier's change between two metals on one substrate": "an error of 0.44 eV, against a bar of 0.40 and 0.38 for predicting no change", "work of separation": "an error in a change of 1.04 J/m², against a bar of 0.45 and 0.54 for predicting no change"}}, "known_limit": "Against measurements of liquid metals on crystals with a gap, this method's works of separation did worse than predicting no change. They are those of ideal, clean faces, and can be many times the measured ones, above all on diamond, SiC and nitrides.", "warnings": ["Only those faces of Bi₁₂GeO₂₀ that have small cells were tried, so it may have one of lower energy.", "Nothing tests how far the two crystals would react in time, or whether this interface could be grown. Other faces, endings or oxygen contents can give very different values."], "caution": "Some of these results are doubtful; see the notes after them.", "substrate": {"formula": "Bi12GeO20", "space_group": "I23", "lattice_lengths_A": [10.113, 10.113, 10.113], "face": "(110)", "cells_in_the_ending": 1, "outer_planes_before_relaxing": "Bi, O₄ at 0.9 Å, Bi₂ at 1.3 Å, O₂ at 1.8 Å (the cut goes through a plane of Bi₂, and leaves it partly filled, with Bi)", "on_the_relaxed_bare_face": "each element's outermost atom lies at a depth of 0.0 Å for Bi, 0.3 Å for O and 3.3 Å for Ge", "hse06_gap_eV": 3.22, "r2scan_rvv10_gap_without_spin_orbit_coupling_eV": 2.82, "spin_orbit_coupling_included": true, "bare_ionisation_energy_eV": 6.24, "bare_electron_affinity_eV": 3.02}, "film": {"formula": "FeCo", "space_group": "Pm-3m", "lattice_lengths_A": [2.828, 2.828, 2.828], "face": "(110)", "cells_in_the_ending": 1, "outer_planes_before_relaxing": "FeCo, FeCo at 2.0 Å", "on_the_relaxed_bare_face": "each element's outermost atom lies at a depth of 0.0 Å for Fe and 0.1 Å for Co", "note": "The lattice lengths are the unstrained crystal's, and the bare levels the strained film's.", "bare_work_function_eV": 4.89}, "fit": "6 cells of FeCo(110) on 1 of Bi₁₂GeO₂₀(110), with [2-2-1] along [1-1-1], in 72.3 Å² and 171 atoms; the film is strained by +3.2% and +3.2% in the plane and −3.5% along its normal", "values": {"electron_barrier_eV": 0.86, "hole_barrier_eV": 2.35, "work_of_separation_J_per_m2": 1.82, "shortest_distance_across_A": 1.91, "interface_dipole_eV": 1.01}, "standard_errors": {}, "definitions": {"electron_barrier_eV": "The substrate's conduction edge less the Fermi level.", "hole_barrier_eV": "The Fermi level less the substrate's valence edge.", "work_of_separation_J_per_m2": "The energy to part the interface into two relaxed slabs, with the film still strained.", "shortest_distance_across_A": "The shortest distance between an atom of the substrate and one of the film.", "interface_dipole_eV": "How far joining raises the film's levels against the substrate's, from where a common vacuum level puts them."}, "search": ["the learned potential PET-MAD, with D3's dispersion, relaxed 32 placings, and has a work of separation of 2.57 J/m² for this one", "Bi₁₂GeO₂₀ ends, before relaxing and in one cell of its face, in Bi, O₄ at 0.9 Å, Bi₂ at 1.3 Å, O₂ at 1.8 Å (the cut goes through a plane of Bi₂, and leaves it partly filled, with Bi)", "FeCo ends, before relaxing and in one cell of its face, in FeCo, FeCo at 2.0 Å", "the potential has no spin, and was given Cr in place of Fe and Ni in place of Co", "in the search, ferromagnetic FeCo kept its bulk's structure throughout"], "other_endings": [], "bonding": "shortest distance across 1.91 Å (Co–O, the film's atom first); contacts within 1.17 times their covalent radii and 0.7 Å of both atoms' shortest: Co–O 6.9 per nm² at 1.91–2.11 Å, Fe–O 9.7 per nm² at 1.92–2.23 Å, Co–Bi 2.8 per nm² at 2.62–2.72 Å, Fe–Bi 2.8 per nm² at 2.76–2.96 Å", "structure": {"cell_A": [[8.758, 0.0, 0.0], [-2.919, 8.257, 0.0], [0.0, 0.0, 46.08]], "symbols": "Bi O O O O Bi Bi O O O Bi Bi Bi O Ge O O O O O Bi Bi Bi O O O Bi Bi O O O O Bi Bi O O O O Bi Bi O O O Bi Bi Bi O Ge O O O O O Bi Bi Bi O O O Bi Bi O O O O Bi Bi O O O O Bi Bi O O O Bi Bi Bi O Ge O O O O O Bi Bi Bi O O O Bi Bi O O O O Bi Fe Co Fe Co Fe Co Fe Co Fe Co Fe Co Fe Co Fe Co Fe Co Fe Co Fe Co Fe Co Fe Co Fe Co Fe Co Fe Co Fe Co Fe Co Fe Co Fe Co Fe Co Fe Co Fe Co Fe Co Fe Co Fe Co Fe Co Fe Co Fe Co Fe Co Fe Co Fe Co Fe Co Fe Co Fe Co Fe Co", "substrate_atoms": 99, "positions_from_the_learned_potential_A": [[3.99, 3.89, 6.89], [4.58, 6.09, 7.19], [2.21, 4.74, 7.5], [-1.0, 3.81, 7.59], [2.11, 8.01, 7.73], [6.62, 5.68, 8.03], [2.96, 0.21, 8.09], [3.49, 2.21, 8.24], [5.25, 4.15, 8.67], [0.71, 0.89, 8.85], [2.96, 6.45, 8.72], [0.62, 3.51, 8.83], [6.08, 2.1, 9.19], [0.5, 5.67, 9.36], [0.04, 0.05, 10.22], [7.04, 0.07, 10.25], [6.38, 6.57, 10.12], [3.36, 0.03, 10.19], [7.62, 3.2, 10.28], [5.09, 2.38, 11.06], [0.08, 6.32, 11.28], [2.97, 1.86, 11.37], [4.88, 4.93, 11.6], [0.63, 0.74, 11.73], [2.17, 6.31, 11.89], [0.75, 4.04, 12.11], [-0.93, 2.83, 12.41], [3.04, 8.07, 12.63], [6.61, 4.65, 12.77], [3.51, 0.58, 12.94], [3.69, 3.74, 13.0], [4.7, 6.64, 13.03], [-2.16, 7.54, 13.77], [1.99, 4.6, 13.85], [1.78, 2.51, 14.59], [8.13, 0.59, 14.62], [2.29, 7.63, 14.68], [-0.74, 3.65, 14.85], [3.67, 1.43, 14.99], [5.9, 4.19, 15.21], [6.43, 6.19, 15.53], [2.29, 0.03, 15.7], [3.51, 4.96, 15.94], [0.12, 2.15, 16.03], [3.67, 7.55, 16.24], [0.12, 6.29, 16.35], [6.43, 1.49, 16.53], [2.92, 4.13, 17.39], [1.15, 4.13, 17.39], [3.51, 2.46, 17.39], [6.35, 4.13, 17.39], [1.78, 7.36, 17.39], [-0.74, 6.56, 18.24], [5.9, 2.21, 18.42], [5.89, 5.98, 18.53], [1.99, 0.83, 18.75], [3.51, 4.96, 18.83], [-0.74, 2.17, 19.07], [3.69, 8.13, 19.24], [1.99, 6.96, 19.56], [0.12, 3.94, 19.78], [3.69, 0.52, 19.92], [6.43, 4.71, 20.09], [-2.15, 7.86, 20.15], [1.78, 2.51, 20.19], [3.67, 3.41, 20.92], [7.83, 0.47, 21.0], [4.7, 6.64, 21.74], [2.29, 4.72, 21.78], [-0.63, 3.5, 21.83], [2.18, 7.78, 22.0], [6.59, 5.55, 22.14], [2.98, 0.06, 22.36], [3.5, 2.04, 22.71], [5.22, 4.18, 22.85], [0.63, 0.82, 23.08], [3.11, 6.31, 23.21], [0.79, 3.4, 23.38], [5.93, 2.29, 23.65], [0.52, 5.56, 23.75], [5.79, 8.23, 24.46], [6.98, 0.03, 24.36], [6.39, 6.55, 24.46], [0.31, 8.16, 24.61], [-1.09, 3.22, 24.7], [4.85, 2.83, 25.45], [-0.37, 6.34, 25.43], [2.99, 1.66, 26.14], [5.58, 4.5, 26.59], [0.65, 0.65, 25.96], [3.98, 5.6, 26.07], [1.51, 3.27, 26.22], [-0.36, 2.33, 26.89], [5.79, 0.36, 27.31], [-0.63, 4.8, 28.52], [2.77, 1.36, 28.46], [4.29, 3.52, 28.38], [-2.54, 7.22, 28.55], [2.14, 5.52, 27.23], [0.35, 6.69, 39.19], [2.78, 6.0, 39.19], [2.29, 7.38, 37.26], [0.83, 5.31, 37.26], [0.35, 6.69, 35.33], [2.78, 6.0, 35.33], [2.29, 7.38, 33.4], [0.83, 5.31, 33.4], [0.35, 6.69, 31.47], [2.78, 6.0, 31.47], [2.29, 7.38, 29.55], [0.83, 5.31, 29.55], [5.21, 5.31, 39.19], [-1.11, 4.62, 39.19], [-1.6, 6.0, 37.26], [5.7, 3.94, 37.26], [5.21, 5.31, 35.33], [-1.11, 4.62, 35.33], [-1.6, 6.0, 33.4], [5.7, 3.94, 33.4], [5.21, 5.31, 31.47], [-1.11, 4.62, 31.47], [-1.6, 6.0, 29.55], [5.7, 3.94, 29.55], [1.32, 3.94, 39.19], [3.75, 3.25, 39.19], [3.27, 4.62, 37.26], [1.81, 2.56, 37.26], [1.32, 3.94, 35.33], [3.75, 3.25, 35.33], [3.27, 4.62, 33.4], [1.81, 2.56, 33.4], [1.32, 3.94, 31.47], [3.75, 3.25, 31.47], [3.27, 4.62, 29.55], [1.81, 2.56, 29.55], [6.18, 2.56, 39.19], [-0.14, 1.87, 39.19], [-0.63, 3.25, 37.26], [6.67, 1.18, 37.26], [6.18, 2.56, 35.33], [-0.14, 1.87, 35.33], [-0.63, 3.25, 33.4], [6.67, 1.18, 33.4], [6.18, 2.56, 31.47], [-0.14, 1.87, 31.47], [-0.63, 3.25, 29.55], [6.67, 1.18, 29.55], [2.29, 1.18, 39.19], [4.72, 0.5, 39.19], [4.24, 1.87, 37.26], [-0.14, 8.06, 37.26], [2.29, 1.18, 35.33], [4.72, 0.5, 35.33], [4.24, 1.87, 33.4], [-0.14, 8.06, 33.4], [2.29, 1.18, 31.47], [4.72, 0.5, 31.47], [4.24, 1.87, 29.55], [-0.14, 8.06, 29.55], [4.24, 8.06, 39.19], [-2.09, 7.38, 39.19], [0.35, 0.5, 37.26], [4.72, 6.69, 37.26], [4.24, 8.06, 35.33], [-2.09, 7.38, 35.33], [0.35, 0.5, 33.4], [4.72, 6.69, 33.4], [4.24, 8.06, 31.47], [-2.09, 7.38, 31.47], [0.35, 0.5, 29.55], [4.72, 6.69, 29.55]], "relaxed_positions_A": [[3.99, 3.89, 6.89], [4.58, 6.09, 7.19], [2.21, 4.74, 7.5], [-1.0, 3.81, 7.59], [2.11, 8.01, 7.73], [6.62, 5.68, 8.03], [2.96, 0.21, 8.09], [3.49, 2.21, 8.24], [5.25, 4.15, 8.67], [0.71, 0.89, 8.85], [2.96, 6.45, 8.72], [0.62, 3.51, 8.83], [6.08, 2.1, 9.19], [0.5, 5.67, 9.36], [0.04, 0.05, 10.22], [7.04, 0.07, 10.25], [6.38, 6.57, 10.12], [3.36, 0.03, 10.19], [7.62, 3.2, 10.28], [5.09, 2.38, 11.06], [0.08, 6.32, 11.28], [2.97, 1.86, 11.37], [4.88, 4.93, 11.6], [0.63, 0.74, 11.73], [2.17, 6.31, 11.89], [0.75, 4.04, 12.11], [-0.93, 2.83, 12.41], [3.04, 8.07, 12.63], [6.61, 4.65, 12.77], [3.51, 0.58, 12.94], [3.69, 3.74, 13.0], [4.7, 6.64, 13.03], [-2.16, 7.54, 13.77], [1.99, 4.6, 13.85], [1.78, 2.51, 14.59], [8.13, 0.59, 14.62], [2.29, 7.63, 14.68], [-0.74, 3.65, 14.85], [3.67, 1.43, 14.99], [5.9, 4.19, 15.21], [6.43, 6.19, 15.53], [2.29, 0.03, 15.7], [3.51, 4.96, 15.94], [0.12, 2.15, 16.03], [3.67, 7.55, 16.24], [0.12, 6.29, 16.35], [6.43, 1.49, 16.53], [2.92, 4.13, 17.39], [1.15, 4.13, 17.39], [3.51, 2.46, 17.39], [6.35, 4.13, 17.39], [1.78, 7.36, 17.39], [-0.74, 6.56, 18.24], [5.9, 2.21, 18.42], [5.89, 5.98, 18.53], [1.99, 0.83, 18.75], [3.51, 4.96, 18.83], [-0.74, 2.17, 19.07], [3.69, 8.13, 19.24], [1.99, 6.96, 19.56], [0.12, 3.94, 19.78], [3.69, 0.52, 19.92], [6.43, 4.71, 20.09], [-2.15, 7.86, 20.15], [1.78, 2.51, 20.19], [3.67, 3.41, 20.92], [7.83, 0.47, 21.0], [4.7, 6.64, 21.74], [2.29, 4.72, 21.78], [-0.63, 3.5, 21.83], [2.18, 7.78, 22.0], [6.59, 5.55, 22.14], [2.98, 0.06, 22.36], [3.55, 2.03, 22.68], [5.22, 4.19, 22.84], [0.64, 0.81, 23.01], [3.12, 6.33, 23.23], [0.83, 3.43, 23.34], [5.88, 2.26, 23.61], [0.45, 5.56, 23.75], [5.77, 8.25, 24.4], [6.96, 0.04, 24.28], [6.32, 6.55, 24.42], [0.31, 8.18, 24.63], [-1.05, 3.17, 24.7], [4.88, 2.75, 25.43], [-0.44, 6.38, 25.42], [3.11, 1.57, 26.29], [5.39, 4.5, 26.6], [0.62, 0.67, 25.88], [3.66, 5.38, 26.02], [1.56, 3.25, 26.26], [-0.36, 2.42, 26.68], [5.89, 0.16, 27.44], [-0.74, 4.35, 28.48], [2.49, 1.0, 28.51], [4.4, 3.4, 28.22], [-2.66, 6.82, 28.45], [1.94, 5.45, 27.28], [0.33, 6.37, 39.41], [2.77, 5.68, 39.41], [2.28, 7.06, 37.49], [0.82, 5.0, 37.49], [0.33, 6.37, 35.56], [2.77, 5.68, 35.56], [2.28, 7.07, 33.59], [0.82, 5.0, 33.6], [0.33, 6.36, 31.63], [2.76, 5.67, 31.63], [2.26, 7.07, 29.74], [0.85, 4.95, 29.73], [5.2, 5.0, 39.41], [-1.13, 4.31, 39.41], [-1.61, 5.68, 37.49], [5.69, 3.62, 37.49], [5.2, 5.0, 35.56], [-1.13, 4.31, 35.56], [-1.61, 5.69, 33.6], [5.69, 3.63, 33.6], [5.2, 5.01, 31.6], [-1.13, 4.32, 31.66], [-1.59, 5.72, 29.6], [5.71, 3.62, 29.74], [1.31, 3.62, 39.41], [3.74, 2.93, 39.41], [3.25, 4.31, 37.49], [1.79, 2.24, 37.49], [1.31, 3.62, 35.56], [3.74, 2.93, 35.56], [3.26, 4.3, 33.59], [1.8, 2.24, 33.61], [1.31, 3.61, 31.65], [3.74, 2.93, 31.61], [3.26, 4.28, 29.62], [1.72, 2.22, 29.76], [6.17, 2.24, 39.41], [-0.15, 1.56, 39.41], [-0.64, 2.93, 37.49], [6.66, 0.87, 37.49], [6.17, 2.24, 35.56], [-0.15, 1.56, 35.56], [-0.64, 2.93, 33.6], [6.66, 0.87, 33.61], [6.16, 2.26, 31.64], [-0.14, 1.53, 31.66], [-0.6, 2.88, 29.74], [6.72, 0.9, 29.82], [2.28, 0.87, 39.41], [4.71, 0.18, 39.41], [4.23, 1.56, 37.49], [-0.15, 7.75, 37.49], [2.28, 0.87, 35.56], [4.71, 0.18, 35.56], [4.23, 1.56, 33.59], [-0.15, 7.75, 33.6], [2.28, 0.87, 31.66], [4.7, 0.2, 31.63], [4.28, 1.54, 29.45], [-0.1, 7.75, 29.71], [4.23, 7.75, 39.41], [-2.1, 7.06, 39.41], [0.33, 0.18, 37.49], [4.71, 6.37, 37.49], [4.23, 7.75, 35.56], [-2.1, 7.06, 35.56], [0.34, 0.17, 33.6], [4.72, 6.37, 33.6], [4.24, 7.74, 31.64], [-2.09, 7.07, 31.62], [0.27, 0.18, 29.54], [4.65, 6.41, 29.7]], "largest_force_eV_per_A": 0.054}, "notes_on_the_results": {"warnings": ["Bi₁₂GeO₂₀'s bare levels, and so the dipole, are those of its partly filled plane, and may be far from a real surface's. So may the line-up, where the crystals hardly bond.", "The joined cell has rearranged, moving an atom of O in Bi₁₂GeO₂₀ by 2.0 Å, and another search could end elsewhere.", "The crystals have begun to react or mix, and the values include that. These atoms have lost at least half of their shortest bonds to their own crystal, and are bonded to the other: 1 Bi of Bi₁₂GeO₂₀ (from O to Co) and 3 O of Bi₁₂GeO₂₀ (from Bi to Fe).", "The comparison with measurements had no search of the whole zone, and took every spin–orbit shift from r²SCAN, so it doesn't test how the edges of Bi₁₂GeO₂₀ are found here."]}, "run_times": ["structure search with the learned potential PET-MAD and D3 (171 atoms): 543 s on 16 vCPUs (AMD EPYC).", "r²SCAN+rVV10 potentials and edges of a bulk crystal in our DFT code (33 atoms): 10 s on 16 vCPUs (AMD EPYC).", "HSE06 band edges of a bulk crystal in our DFT code (33 atoms): 19 s on 60 vCPUs (AMD EPYC).", "r²SCAN+rVV10 relaxation of a slab in our DFT code, 4 runs (72 to 171 atoms): 72 to 3,752 s each on 16 vCPUs (AMD EPYC).", "r²SCAN+rVV10 single point of a slab in our DFT code (171 atoms): 490 s on 60 vCPUs (AMD EPYC).", "r²SCAN+rVV10 single point of a slab in our DFT code, 2 runs (72 to 99 atoms): 166 to 236 s each on 16 vCPUs (AMD EPYC).", "HSE06 band edges of Bi₁₂GeO₂₀, at listed points and over the zone, in our DFT code (33 atoms): 41 s on 16 vCPUs (AMD EPYC).", "HSE06 band edges of Bi₁₂GeO₂₀ over the zone, without and with spin–orbit coupling, each started from r²SCAN, in our DFT code (33 atoms): 782 s on 16 vCPUs (Intel Xeon)."]}